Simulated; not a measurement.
{"property": "local vibrational modes of a defect", "host": "rock-salt MgO", "formula": "MgO", "defect": "B on a site of Mg paired with Li on a site of Mg", "symbol": "B_Mg–Li_Mg", "charge": "0", "space_group_of_the_host": "Fm-3m", "series": ["Local modes of B on a site of Mg paired with another defect, in rock-salt MgO", "Local modes of B_Mg–Li_Mg in rock-salt MgO, by charge", "Local modes of B_Mg–Li_Mg(0) across hosts"], "method": "Every value is calculated by DFT, and not measured, in the plane-wave PAW program VASP 6.6.1, and is in the meta-GGA r²SCAN unless it's under another method's name. The cell has 78 sites, on the lattice of r²SCAN in our DFT code, with one mean-value k-point, a cutoff of 500 eV and the PAW files B_GW, Li_sv_GW, Mg and O_GW_new. Each run began with a rough one in PBEsol. The form and spin that it starts from were the lowest at this charge in HSE06, in a search of many sites, shapes and spins in our DFT code, on an earlier build, in which this charge is stable for some Fermi levels. That leaves out states whose carrier spreads into the host's bands. Such a search misses a lower form in about 4% of cases. r²SCAN relaxed that start, and moved each light atom (B#1 and Li#2) by ±0.02 Å along three axes. The other force constants began as the perfect supercell's in r²SCAN, with guessed springs for new bonds. Those that a local mode needs were then calculated, by further moves along it, until at least 95% of it lay along calculated moves. That analysis is by our own code. To compare methods, the screened hybrid HSE06 and the GGAs PBEsol and RPBE were each set to relax the defect in that cell, and to move it there along the highest of those modes, up to three (only the highest of a degenerate set), allowing for a small change in their shape. All keep that one lattice. Each method's own would change its values. There is no dispersion term, spin–orbit coupling, temperature or zero-point expansion of the lattice.", "lab_check": "For modes of heavier atoms, r²SCAN passed a check against 45 measured lines in semiconductors, with none in an oxide. It found no mode for one. Its harmonic values of the rest were 2.0% off on average and 9% at worst, and its changes between defects in one host were 8% off, with the right sign in 269 of the 270 that were over 3%. HSE06 was about 2% off, and PBEsol and RPBE 3 to 4% too low. Over both H and heavier atoms, 45 isotope shifts were 4.6% off. Most of the measured lines were read in abstracts, reviews and tables, and no mode in a gap of the host's bands was among them.", "known_error": "In 95 defects in oxides, nitrides and other crystals with wide gaps, a cell of about twice this size changed local modes by 0.5% on average and 2.6% at most, but for one that relaxed otherwise. A 2×2×2 k-mesh changed those of about 120 defects by 0.2% on average and 3% at most. Harder PAW files at 950 eV changed 115 defects' modes by 0.5% on average and 7% at most. Moving every atom changed three defects' by at most 0.2%. A mode near a band's edge can count as local in one cell and not in another, and one can be missed if it's weakly localised, above all in a gap, or if it lies mostly on a displaced neighbour. Under 1,000 cm⁻¹ HSE06's values, which come from its forces, are now and then rough. ", "definitions": "A local mode here lies outside the perfect crystal's phonon bands (over 1% above their top, or in a gap and 2.5% clear of them), and has at least 30% of its kinetic energy on the light atoms and their neighbours. The defect's other atoms may have modes of their own, which are given apart, and only where they were calculated and lie over 2% above the bands. The point group is that of the atoms within about 3 Å of the defect, to 0.05 Å. Modes that it makes degenerate are given as one, at their mean, since the cell's shape and its k-points can split them, and can lower the point group too. Wavenumbers are harmonic unless they're called anharmonic, and are for each element's commonest isotope. Whether a mode shows in infrared absorption or Raman scattering isn't calculated. A light atom's force constants and own wavenumbers are with every other atom held, along its three principal axes, and aren't lines of a spectrum. Its quartiles are those of the wavenumbers among which its kinetic energy along that axis is shared once all atoms move. Inside the host's bands these are rough, since they rest mostly on the perfect crystal's force constants, and are no sharp lines. A small v is a vacancy.", "structure_in_r²SCAN": {"shape": "One B lies 0.97 Å from a 6-fold site of Mg, with 3 O at 1.40 to 1.43 Å, 2 Mg at 2.41 Å and 1 Li at 2.42 Å. One Li lies on a 6-fold site of Mg, with 6 O at 1.99 to 2.24 Å and 1 B at 2.42 Å. Those two atoms are 2.42 Å apart.", "point_group": "Cs", "atoms_Å": {"B#1": "0.000 0.000 0.000", "Li#2": "1.664 -1.665 -0.562", "O#3": "-0.515 -1.218 -0.445", "O#4": "1.220 0.514 -0.443", "O#5": "-0.473 0.475 1.266", "O#6": "1.508 -3.647 -0.519", "O#7": "3.663 -1.516 -0.519", "O#8": "1.524 -1.523 -2.671", "O#9": "1.512 -1.511 1.667", "Mg#10": "1.617 0.569 1.694", "Mg#11": "-0.568 -1.621 1.693"}, "largest_force_left_eV/Å": 0.009}, "electrons_in_r²SCAN": {"net_spin_μB": 0, "least_gap_within_one_spin_at_the_k_point_eV": 6.09, "energies_of_other_net_spins_above_it_unrelaxed_eV": {"2 μB": 6.13}}, "top_of_the_host's_phonon_bands_in_r²SCAN": "703 cm⁻¹, from the force constants of a perfect cell of 160 sites. Those lack the long-range field of the longest longitudinal optical waves, which may lie higher, or in a gap. Without that field a gap among the optical bands can also close, and a mode in it then isn't listed.", "local_modes": [{"r²SCAN_wavenumber_cm⁻¹": 1203, "degeneracy": 1, "lies": "71% above the host's phonon bands", "shares_of_its_kinetic_energy": {"B#1": 0.75, "O#3": 0.11, "O#4": 0.11}, "moves_for_a_longest_of_1": {"B#1": "0.71 0.71 0.00", "Li#2": "0.05 0.05 0.00", "O#3": "-0.15 -0.27 -0.09", "O#4": "-0.27 -0.14 0.09", "O#5": "-0.05 -0.05 0.00"}, "changes_of_bonds_with_those_moves": {"B#1–O#3": 1.2, "B#1–O#4": -1.19, "B#1–Mg#10": -0.68, "B#1–Mg#11": 0.67, "Li#2–O#4": -0.12, "Li#2–O#3": 0.12}, "direction_of_B#1's_move": "0° from a ⟨110⟩ direction", "isotopes_in_r²SCAN": [{"change": "¹⁰B in place of ¹¹B at B#1", "wavenumber_cm⁻¹": 1247, "shift_cm⁻¹": 44.2}], "by_method_cm⁻¹": {"r²SCAN": 1203, "HSE06": 1231, "PBEsol": 1191, "RPBE": 1183}, "methods'_range_as_%_of_their_mean": 4.0}, {"r²SCAN_wavenumber_cm⁻¹": 1091, "degeneracy": 1, "lies": "55% above the host's phonon bands", "shares_of_its_kinetic_energy": {"B#1": 0.72, "O#5": 0.08, "O#4": 0.08, "O#3": 0.08}, "moves_for_a_longest_of_1": {"B#1": "0.40 -0.39 -0.83", "Li#2": "-0.06 0.06 -0.01", "O#3": "0.05 0.22 0.16", "O#4": "-0.22 -0.05 0.16", "O#5": "-0.11 0.11 0.24", "Mg#10": "0.05 0.00 -0.01", "Mg#11": "0.00 -0.05 -0.01"}, "changes_of_bonds_with_those_moves": {"B#1–O#3": -0.72, "B#1–O#4": -0.73, "B#1–O#5": 1.27, "B#1–Mg#10": 0.44, "B#1–Mg#11": 0.44, "B#1–Li#2": -0.81}, "direction_of_B#1's_move": "21° from a ⟨111⟩ direction", "isotopes_in_r²SCAN": [{"change": "¹⁰B in place of ¹¹B at B#1", "wavenumber_cm⁻¹": 1130, "shift_cm⁻¹": 38.6}], "by_method_cm⁻¹": {"r²SCAN": 1091, "HSE06": 1126, "PBEsol": 1083, "RPBE": 1072}, "methods'_range_as_%_of_their_mean": 4.9}, {"r²SCAN_wavenumber_cm⁻¹": 850, "degeneracy": 1, "lies": "21% above the host's phonon bands", "motion": "It's mostly a motion of other atoms, with under a tenth of its kinetic energy on B#1 and Li#2.", "shares_of_its_kinetic_energy": {"O#5": 0.35, "O#3": 0.29, "O#4": 0.29, "B#1": 0.04}, "moves_for_a_longest_of_1": {"B#1": "-0.10 0.10 -0.41", "Li#2": "-0.09 0.09 0.02", "O#3": "-0.36 -0.79 -0.29", "O#4": "0.79 0.36 -0.29", "O#5": "-0.36 0.36 0.86", "O#9": "0.03 -0.03 0.05"}, "changes_of_bonds_with_those_moves": {"B#1–O#3": 0.84, "B#1–O#4": 0.84, "B#1–O#5": 1.29, "B#1–Mg#10": 0.31, "B#1–Mg#11": 0.31}, "isotopes_in_r²SCAN": [{"change": "¹⁰B in place of ¹¹B at B#1", "wavenumber_cm⁻¹": 852, "shift_cm⁻¹": 2.1}], "by_method_cm⁻¹": {"r²SCAN": 850, "HSE06": 870, "PBEsol": 833, "RPBE": 832}, "methods'_range_as_%_of_their_mean": 4.5}, {"r²SCAN_wavenumber_cm⁻¹": 751, "degeneracy": 1, "lies": "7% above the host's phonon bands", "shares_of_its_kinetic_energy": {"B#1": 0.56, "O#5": 0.1, "O#3": 0.07, "O#4": 0.07}, "moves_for_a_longest_of_1": {"B#1": "-0.58 0.59 -0.56", "Li#2": "0.12 -0.12 -0.14", "O#3": "0.19 -0.10 0.21", "O#4": "0.10 -0.19 0.21", "O#5": "0.25 -0.25 0.04", "O#6": "-0.01 0.06 0.03", "O#7": "-0.04 0.01 0.03", "O#9": "-0.08 0.08 -0.10", "Mg#10": "0.05 0.08 0.06", "Mg#11": "-0.08 -0.05 0.06"}, "changes_of_bonds_with_those_moves": {"B#1–Mg#10": 0.75, "B#1–Mg#11": 0.75, "B#1–Li#2": 0.87, "Li#2–O#6": -0.17, "Li#2–O#7": -0.15, "Li#2–O#8": -0.16}, "direction_of_B#1's_move": "1° from a ⟨111⟩ direction", "isotopes_in_r²SCAN": [{"change": "¹⁰B in place of ¹¹B at B#1", "wavenumber_cm⁻¹": 772, "shift_cm⁻¹": 20.9}]}], "light_atoms_in_r²SCAN": [{"atom": "B#1", "neighbours_Å": {"O#3": 1.395, "O#4": 1.395, "O#5": 1.432, "Mg#10": 2.41, "Mg#11": 2.412, "Li#2": 2.42}, "principal_axes": [{"axis": "0.71 0.71 0.00", "force_constant_eV/Å²": 45.5, "own_wavenumber_cm⁻¹": 1060, "quartiles_cm⁻¹": [1200, 1200, 1200]}, {"axis": "-0.38 0.37 0.85", "force_constant_eV/Å²": 36.6, "own_wavenumber_cm⁻¹": 951, "quartiles_cm⁻¹": [650, 1090, 1090]}, {"axis": "-0.60 0.60 -0.53", "force_constant_eV/Å²": 16.5, "own_wavenumber_cm⁻¹": 638, "quartiles_cm⁻¹": [450, 750, 750]}]}, {"atom": "Li#2", "neighbours_Å": {"O#6": 1.989, "O#7": 2.005, "O#8": 2.119, "O#4": 2.226, "O#3": 2.228, "O#9": 2.239, "B#1": 2.42}, "principal_axes": [{"axis": "-0.59 0.81 0.09", "force_constant_eV/Å²": 5.44, "own_wavenumber_cm⁻¹": 459, "quartiles_cm⁻¹": [390, 450, 490]}, {"axis": "0.81 0.59 -0.01", "force_constant_eV/Å²": 4.74, "own_wavenumber_cm⁻¹": 429, "quartiles_cm⁻¹": [380, 410, 450]}, {"axis": "0.06 -0.06 1.00", "force_constant_eV/Å²": 2.93, "own_wavenumber_cm⁻¹": 337, "quartiles_cm⁻¹": [270, 280, 360]}]}], "bonds_by_method_Å": {"mean from B#1 to O#3, O#4 and O#5": {"r²SCAN": 1.408, "HSE06": 1.402, "PBEsol": 1.412, "RPBE": 1.417}, "mean from Li#2 to O#6 and O#7": {"r²SCAN": 1.997, "HSE06": 1.99, "PBEsol": 1.992, "RPBE": 1.99}}, "host_crystal": {"primitive_cell_Å": ["2.1019 -2.1019 0.0000", "-2.1019 0.0000 -2.1019", "2.1019 2.1019 0.0000"], "supercell_matrices": {"78 sites": [[-1, 3, 1], [1, 3, 4], [4, 3, 2]]}}, "run_times": ["r²SCAN relaxation, force constants and local modes, in VASP, in the small cell (78 atoms): 1,613 s on 16 vCPUs (AMD EPYC).", "HSE06 relaxation and displacements, in VASP, in the small cell (78 atoms): 799 s on 32 vCPUs (AMD EPYC).", "PBEsol relaxation and displacements, in VASP, in the small cell (78 atoms): 324 s on 16 vCPUs (AMD EPYC).", "RPBE relaxation and displacements, in VASP, in the small cell (78 atoms): 280 s on 16 vCPUs (Intel Xeon).", "r²SCAN single point at another spin, in VASP, in the small cell (78 atoms): 144 s on 16 vCPUs (AMD EPYC)."]}